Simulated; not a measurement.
{"property": "how strain changes a point defect's energies", "host": "α-quartz", "formula": "SiO2", "defect": "an interstitial Cu", "symbol": "Cu_i", "method": "Plane-wave PAW DFT, in a supercell of 144 sites with one k-point away from Γ, Gaussian smearing of 0.01 eV and no symmetry, at 0 K and without vibrations, dispersion or spin–orbit coupling. Each charge starts from its own lowest site, structure and spin, which a search of many sites, rebonded shapes and random moves had found in r²SCAN and HSE06, without strain and with an older build. HSE06 relaxed the atoms to 0.005 eV/Å without strain, and to 0.01 at each strain of the series. DD-r²SCAN and r²SCAN each moved the atoms again, without strain. Each method has its own lattice and elastic constants, and its cutoff's middle is 510 eV in HSE06, 570 eV in DD-r²SCAN and 570 eV in r²SCAN. DD-r²SCAN is a dielectric-dependent global hybrid on r²SCAN, whose 41.7% of exact exchange is the inverse of r²SCAN's optical permittivity. G₀W₀ gives only the slope of the host's gap, on r²SCAN's orbitals and lattice and among 4×4×2 k-points, and warned that its gap or screening isn't converged. Each relaxed cell was searched for lower electronic states, with an open shell's net spin held. A strained one starts from the unstrained structure and magnetic order, so another form may come lower under strain. Dipoles come from the stress less the perfect supercell's, averaged over the defect's own symmetry. Charged formation energies have Kumagai and Oba's correction, with r²SCAN's static permittivity and its slope in the strain. Their dipoles take the band edge's own slope, in place of the program's estimated offset.", "known_error": "Against measurements, and as a share of their mean size, HSE06 missed the volumes of 12 dopants in Si, Ge, GaAs and diamond by 20% on average, the pressure shifts of 16 levels in Si, Ge, GaAs and InP by 19%, and the traceless dipoles of 6 defects in Si and diamond by 26%, with every clear sign right. Most of those levels' shifts are largely the band's own. No other host was checked, and so no oxide or nitride.", "definitions": "Strain and stress are positive in tension. The conventional cell's a lies along x and its b in the plane of x and y, and tensors are listed as xx, yy, zz, yz, xz and xy. The elastic dipole is minus the formation energy's slope in the strain, with the atoms' chemical potentials fixed. The relaxation volume is that energy's slope in the pressure, where 1 Å³ is 6.24 meV/GPa. It's the crystal's change of volume at a fixed number of sites. An atom's listed neighbours are only its nearest, and may leave out bonds that are over about a tenth longer. A charged defect's values depend on where its electrons go, and have the Fermi level tied to the valence band's top unless they name the conduction band. Where a strain splits either edge, dipoles and slopes take its mean, while the series takes the highest valence state and the lowest conduction one. Under biaxial strain the crystal is a film on the named plane with a free face, and under uniaxial stress a bar along the named direction with free sides, both by linear elasticity. Planes or directions that are alike in HSE06 are listed apart where another method tells them apart. They may be alike only by chance. Otherwise that method's state has less symmetry, or a slight distortion was averaged away in HSE06, and then which of them is singled out is arbitrary. Slopes are for the printed orientation under each equivalent plane or direction. The series takes at each sign the one that lowers the energy most, as if the defect could turn. Each charge is oriented and turned by itself, so the difference of two charges' printed slopes needn't be a level's. The values hold only for the printed form and its copies under the host's symmetry. Any form on an unlike site or along an unlike bond wasn't strained, though it can lie close in energy and have slopes of the other sign.", "notes": ["In this host relaxation volumes, and the slopes that follow from them, can depend on the supercell's size. In r²SCAN a larger supercell changed 5 of 14 tested states' relaxation volumes in this host by 12 to 26%.", "A charged state's volume from the pressure series' energies is rough in this host. A level that involves a strongly relaxed state can depend on the cell. ", "At the charge -1: The search had doubts of its own about this state, such as a rearranged host or a poor fit to a point charge.", "All the methods share a supercell and k-point that needn't have the host's symmetry. Where an unpaired electron has nearly equal orbitals to choose from, that can pick one or turn the dipole.", "In HSE06 a first series tipped the charge +1 into a form that is 0.03 eV lower even without strain, and all its values are for that form.", "At a biaxial strain of +2% in HSE06, the charge -1 may have changed its form, as an atom moved 0.37 Å.", "In HSE06 the relaxation volume of the charge +2 is -2.8 Å³ by the energies at the two pressures, against -0.7 by the stress, so it's unsure or changes quickly with the volume."], "host_crystal": {"space_group": "P3_221", "a_b_c_Å": {"HSE06": [4.982, 4.982, 5.467], "DD-r²SCAN": [4.904, 4.904, 5.392], "r²SCAN": [4.919, 4.919, 5.416]}, "volume_per_atom_Å3": {"HSE06": 13.06, "DD-r²SCAN": 12.48, "r²SCAN": 12.61}, "bulk_modulus_GPa": {"HSE06": 32, "DD-r²SCAN": 36, "r²SCAN": 38}, "elastic_constants_in_HSE06_GPa": {"C11": 87, "C12": -3, "C13": 7, "C14": 20, "C24": -20, "C33": 94, "C44": 55, "C56": 20, "C66": 45}, "band_gap_eV": {"HSE06": 7.7, "DD-r²SCAN": 10.63, "r²SCAN": 6.61}, "gap_under_pressure_meV_per_GPa": {"HSE06": 105.0, "DD-r²SCAN": 129.0, "r²SCAN": 93.1, "G₀W₀": 77.2}, "dipole_to_add_per_unit_charge_for_the_conduction_band_in_HSE06_eV": [3.5, 3.5, 3.0, 0.0, 0.0, 0.0]}, "states": [{"charge": 2, "net_spin_μB": 1, "structure_in_HSE06": {"point_group_within_0.04_Å": "1", "in_words": "One Cu lies between the sites, with 2 O at 1.89 Å and 1 O at 2.28 Å. The host's other largest moves are O by 0.38 Å and O by 0.37 Å. The largest moments, in μB, are 0.78 on Cu.", "nearest_atoms_Å": ["Cu 0.00 0.00 0.00", "O 1.62 -0.94 0.20", "O -1.64 0.90 -0.23", "O 0.19 -1.45 -1.74", "O -1.37 -0.58 1.70"]}, "Bader_charges_and_volumes_in_HSE06": "Cu +1.34 e and 10.5 Å³; the perfect host's O -1.68 e and 18.2 Å³; the perfect host's Si +3.35 e and 2.7 Å³", "elastic_dipole_eV": {"HSE06": [1.8, -0.2, -2.4, 0.1, 0.6, -2.3], "DD-r²SCAN": [2.0, 0.0, -2.1, 0.0, 0.6, -2.4], "r²SCAN": [2.0, -0.2, -1.5, -0.1, 0.8, -2.4]}, "relaxation_volume_Å3": {"HSE06": -0.7, "DD-r²SCAN": 0.5, "r²SCAN": 1.0}, "relaxation_volume_with_the_Fermi_level_at_the_conduction_band_Å3": {"HSE06": 32.9, "DD-r²SCAN": 41.8, "r²SCAN": 30.8}, "slopes_of_the_formation_energy": {"meV_per_%_of_biaxial_strain": {"(0 0 1)": {"HSE06": -19, "DD-r²SCAN": -24, "r²SCAN": -21}}, "meV_per_%_of_strain_under_uniaxial_stress": {"[1 0 0]": {"HSE06": -19, "DD-r²SCAN": -22, "r²SCAN": -22}, "[1 1 0]": {"HSE06": 18, "DD-r²SCAN": 21, "r²SCAN": 24}, "[0 1 0]": {"HSE06": -27, "DD-r²SCAN": -30, "r²SCAN": -28}}}}, {"charge": 1, "net_spin_μB": 0, "structure_in_HSE06": {"point_group_within_0.1_Å": "2", "in_words": "One Cu lies between the sites, with 2 O at 1.92 Å.", "nearest_atoms_Å": ["Cu 0.00 0.00 0.00", "O 1.68 0.93 -0.16", "O -1.65 -0.98 0.15"]}, "Bader_charges_and_volumes_in_HSE06": "Cu +0.74 e and 14.3 Å³", "elastic_dipole_eV": {"HSE06": [3.1, 1.6, 1.1, 0.1, 0.2, 1.3], "DD-r²SCAN": [3.2, 1.6, 0.9, 0.1, 0.1, 1.7], "r²SCAN": [2.9, 1.5, 1.3, 0.2, 0.4, 1.2]}, "relaxation_volume_Å3": {"HSE06": 9.9, "DD-r²SCAN": 8.9, "r²SCAN": 8.3}, "relaxation_volume_with_the_Fermi_level_at_the_conduction_band_Å3": {"HSE06": 26.7, "DD-r²SCAN": 29.5, "r²SCAN": 23.2}, "slopes_of_the_formation_energy": {"meV_per_%_of_biaxial_strain": {"(0 0 1)": {"HSE06": -45, "DD-r²SCAN": -47, "r²SCAN": -41}}, "meV_per_%_of_strain_under_uniaxial_stress": {"[1 0 0], [1 1 0]": {"HSE06": -29, "DD-r²SCAN": -30, "r²SCAN": -25}, "[0 1 0]": {"HSE06": -7, "DD-r²SCAN": 1, "r²SCAN": -2}}}}, {"charge": -1, "net_spin_μB": 0, "structure_in_HSE06": {"point_group_within_0.1_Å": "1", "in_words": "One Cu lies between the sites, with 1 O at 2.09 Å and 1 Si at 2.22 Å. One O has 2 Si at 1.58 to 1.70 Å, and lies 0.53 Å from a site of O, which in the perfect crystal has 2 neighbours at a mean 1.61 Å. One O lies between the sites, with 1 Si at 1.57 Å and 1 Si at 1.78 Å. A site of Si, which in the perfect crystal has 4 neighbours at a mean 1.61 Å, is empty, with 3 O at 1.64 to 1.67 Å from its middle. A site of O, which in the perfect crystal has 2 neighbours at a mean 1.61 Å, is empty, with 1 Si at 1.46 Å from its middle. In all, the count of empty sites is 2, and that of guests and atoms off their own sites 4. The host's other largest moves are O by 0.56 Å and O by 0.34 Å.", "nearest_atoms_Å": ["Si 0.75 -0.08 0.01", "Cu -1.58 0.93 1.07", "O -0.01 -2.23 -2.16", "O 1.60 -0.93 -1.00", "Si -1.25 2.65 2.43", "O 0.86 1.48 -0.33", "Si -1.23 -1.77 -1.26", "O -0.83 -0.56 -0.19", "O 1.12 -0.28 1.57", "Si 1.44 -1.50 -2.68", "O 3.13 -1.57 -2.58"]}, "Bader_charges_and_volumes_in_HSE06": "Cu +0.22 e and 19.3 Å³; O -1.66 e and 16.7 Å³; O -1.67 e and 14.1 Å³", "elastic_dipole_eV": {"HSE06": [12.5, 10.3, 0.2, 2.0, -3.5, -1.3], "DD-r²SCAN": [12.0, 11.7, 0.3, 2.4, -2.8, -0.1], "r²SCAN": [11.9, 11.7, 0.6, 1.5, -2.3, 0.6]}, "relaxation_volume_Å3": {"HSE06": 41.0, "DD-r²SCAN": 38.3, "r²SCAN": 36.7}, "relaxation_volume_with_the_Fermi_level_at_the_conduction_band_Å3": {"HSE06": 24.1, "DD-r²SCAN": 17.6, "r²SCAN": 21.8}, "slopes_of_the_formation_energy": {"meV_per_%_of_biaxial_strain": {"(0 0 1)": {"HSE06": -228, "DD-r²SCAN": -237, "r²SCAN": -234}}, "meV_per_%_of_strain_under_uniaxial_stress": {"[1 0 0]": {"HSE06": -113, "DD-r²SCAN": -93, "r²SCAN": -93}, "[1 1 0]": {"HSE06": -107, "DD-r²SCAN": -114, "r²SCAN": -113}, "[0 1 0]": {"HSE06": -107, "DD-r²SCAN": -96, "r²SCAN": -87}}}}], "levels": [{"transition": "(+2/+1)", "above_the_valence_band_eV": {"HSE06": 1.35, "DD-r²SCAN": 3.51, "r²SCAN": 0.57}, "growth_of_its_distance_from_the_valence_band_meV_per_GPa": {"HSE06": 66, "DD-r²SCAN": 52, "r²SCAN": 46}, "growth_of_its_distance_from_the_conduction_band_meV_per_GPa": {"HSE06": 39, "DD-r²SCAN": 77, "r²SCAN": 48}}, {"transition": "(+1/-1)", "above_the_valence_band_eV": {"HSE06": 5.76, "DD-r²SCAN": 7.8, "r²SCAN": 4.95}, "growth_of_its_distance_from_the_valence_band_meV_per_GPa": {"HSE06": 97, "DD-r²SCAN": 92, "r²SCAN": 89}, "growth_of_its_distance_from_the_conduction_band_meV_per_GPa": {"HSE06": 8, "DD-r²SCAN": 37, "r²SCAN": 4}}], "agreement_of_the_methods": "Each of the defect's volumes and slopes has 3 methods. Of the 20 that aren't close to zero, they differ on the sign of 1 (the volume of the charge +2), and their range is a median 18% of the largest size. They agree on the order of the charges' volumes.", "series_in_HSE06": {"hydrostatic_pressure": {"volume_change_%": [-1.5, 0.0, 1.5], "pressure_GPa": [0.52, 0.0, -0.45], "band_gap_eV": [7.754, 7.702, 7.649], "charge_+2": {"change_in_formation_energy_meV": [-3, 0, 14], "the_same_at_the_conduction_band_meV": [101, 0, -93], "mean_distance_from_Cu_to_its_2_nearest_O_Å": [1.888, 1.888, 1.887]}, "charge_+1": {"change_in_formation_energy_meV": [28, 0, -23], "the_same_at_the_conduction_band_meV": [80, 0, -76], "mean_distance_from_Cu_to_its_2_nearest_O_Å": [1.921, 1.923, 1.926]}, "charge_-1": {"change_in_formation_energy_meV": [127, 0, -128], "mean_distance_from_Cu_to_its_1_nearest_O_Å": [2.103, 2.091, 2.078]}, "(+2/+1)_above_the_valence_band_eV": [1.385, 1.354, 1.318], "(+1/-1)_above_the_valence_band_eV": [5.805, 5.756, 5.703]}, "biaxial_strain_on_(0 0 1)": {"strain_%": [-2.0, -1.0, 0.0, 1.0, 2.0], "stress_GPa": [-1.82, -0.88, 0.0, 0.78, 1.53], "volume_change_per_unit_strain": 1.85, "band_gap_eV": [7.834, 7.768, 7.702, 7.633, 7.55], "rise_of_the_valence_top_beyond_its_mean_slope_meV": [-1, -1, 0, 4, 21], "charge_+2": {"change_in_formation_energy_meV": [40, 18, 0, -7, 18], "the_same_at_the_conduction_band_meV": [303, 150, 0, -146, -287], "mean_distance_from_Cu_to_its_2_nearest_O_Å": [1.885, 1.887, 1.888, 1.888, 1.888]}, "charge_+1": {"change_in_formation_energy_meV": [90, 44, 0, -37, -59], "the_same_at_the_conduction_band_meV": [222, 110, 0, -107, -211], "mean_distance_from_Cu_to_its_2_nearest_O_Å": [1.916, 1.919, 1.923, 1.927, 1.93]}, "charge_-1": {"change_in_formation_energy_meV": [460, 230, 0, -239, -511], "mean_distance_from_Cu_to_its_1_nearest_O_Å": [2.124, 2.109, 2.091, 2.067, 2.052]}, "(+2/+1)_above_the_valence_band_eV": [1.405, 1.38, 1.354, 1.324, 1.278], "(+1/-1)_above_the_valence_band_eV": [5.941, 5.849, 5.756, 5.656, 5.53]}, "uniaxial_stress_along_[1 0 0]_unless_another_is_named": {"strain_%": [-1.0, 0.0, 1.0], "stress_GPa": [-0.8, 0.0, 0.8], "volume_change_per_unit_strain": 0.89, "band_gap_eV": [7.733, 7.702, 7.657], "rise_of_the_valence_top_beyond_its_mean_slope_meV": [0, 0, 13], "charge_+2": {"direction": ["[1 1 0]", null, "[0 1 0]"], "change_in_formation_energy_meV": [-20, 0, 2], "the_same_at_the_conduction_band_meV": [42, 0, -88], "mean_distance_from_Cu_to_its_2_nearest_O_Å": [1.889, 1.888, 1.889]}, "charge_+1": {"direction": ["[0 1 0]", null, "[1 0 0]"], "change_in_formation_energy_meV": [6, 0, -14], "the_same_at_the_conduction_band_meV": [37, 0, -59], "mean_distance_from_Cu_to_its_2_nearest_O_Å": [1.926, 1.923, 1.928]}, "charge_-1": {"direction": ["[1 1 0]", null, "[1 0 0]"], "change_in_formation_energy_meV": [114, 0, -134], "mean_distance_from_Cu_to_its_1_nearest_O_Å": [2.091, 2.091, 2.061]}, "(+2/+1)_above_the_valence_band_eV": [1.38, 1.354, 1.338], "(+1/-1)_above_the_valence_band_eV": [5.811, 5.756, 5.697]}}, "run_times": ["HSE06 relaxation and search for lower states of the perfect supercell, in the DFT code (144 atoms): 24 s on one H200.", "HSE06 relaxation and search for lower states, in the DFT code, 4 runs (145 atoms): 24 to 32 s each on one H200.", "HSE06 relaxations and searches for lower states under strain of the perfect supercell, in the DFT code, 2 runs (144 atoms): 36 to 37 s each on one H100.", "HSE06 relaxations and searches for lower states under strain of the perfect supercell, in the DFT code, 3 runs (144 atoms): 38 to 68 s each on one H200.", "HSE06 relaxations and searches for lower states under strain, in the DFT code, 4 runs (145 atoms): 140 to 169 s each on one H200.", "DD-r²SCAN relaxation and search for lower states of the perfect supercell, in the DFT code (144 atoms): 47 s on one H200.", "DD-r²SCAN relaxation and search for lower states, in the DFT code, 3 runs (145 atoms): 39 to 57 s each on one H200.", "r²SCAN relaxation and search for lower states of the perfect supercell, in the DFT code (144 atoms): 97 s on 8 vCPUs (AMD EPYC).", "r²SCAN relaxation and search for lower states, in the DFT code, 3 runs (145 atoms): 134 to 192 s each on 8 vCPUs (AMD EPYC, Intel Xeon)."]}